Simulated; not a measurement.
{"formula": "Lu3NbO7", "space_group": "P-1", "property": "elastic stiffness", "method": {"name": "r²SCAN, from the stresses under strains of about 1% with the atoms relaxed, at 0 K", "program": "dft", "known_error": "In our tests of r²SCAN on semiconductors and insulators without moments, the bulk modulus was typically 6% from the measured one (167 crystals), and the shear modulus 4%, mostly too high (57)."}, "notes": ["The constants are the independent ones, in Voigt's notation, with x along a and y in the plane of a and b.", "The first three moduli are a polycrystal's, as Hill's means of Reuss's and Voigt's bounds, and they give the sound speeds and the Debye temperature. The hydrostatic bulk modulus is a single crystal's, in the limit of zero pressure. The minimum conductivity is Cahill's estimate of what vibrations alone would carry in the same solid fully disordered, at high temperature, and isn't the crystal's.", "An elastically stable crystal can still have unstable vibrations.", "The remaining notes are on the crystal's structure and ground state.", "In a wide-gap oxide of Ti, V, Nb, Ta, Mo or W, the gap in r²SCAN is typically 0 to 15% below the measured edge of absorption, by our tests."], "values": {"bulk_modulus_GPa": 170, "shear_modulus_GPa": 86.3, "young_modulus_GPa": 221, "poisson_ratio": 0.28, "elastically_stable": true, "elastic_constants_GPa": {"C11": 315, "C12": 123, "C13": 122, "C22": 263, "C23": 99.2, "C33": 295, "C44": 82.3, "C55": 90.1, "C66": 96.5, "C14": 5.7, "C15": -5.4, "C16": 1.3, "C24": 6.7, "C25": 2.1, "C26": 23.8, "C34": 23.7, "C35": -25.2, "C36": 14.4, "C45": 17.8, "C46": 3.2, "C56": 3.5}, "density_g_per_cm3": 8.69, "hydrostatic_bulk_modulus_GPa": 166, "bulk_modulus_bounds_GPa": [166, 174], "shear_modulus_bounds_GPa": [83.7, 89.0], "universal_anisotropy_index": 0.36, "bulk_over_shear_modulus": 1.97, "young_moduli_along_x_y_z_GPa": [233, 199, 220], "linear_compressibilities_along_x_y_z_per_TPa": [1.42, 2.41, 2.2], "longitudinal_sound_speed_km_per_s": 5.73, "transverse_sound_speed_km_per_s": 3.15, "mean_sound_speed_km_per_s": 3.51, "debye_temperature_K": 449, "minimum_lattice_thermal_conductivity_W_per_m_K": 1.2}, "structure": {"cell": {"a": 6.228, "b": 6.35, "c": 7.438, "alpha": 73.33, "beta": 89.55, "gamma": 82.2}, "sites": [["Lu", "2i", 0.2651, 0.4609, 0.3851], ["Lu", "2i", 0.2675, 0.4527, 0.8953], ["Lu", "2i", 0.4539, 0.993, 0.749], ["Nb", "1a", 0, 0, 0], ["Nb", "1b", 0, 0, 0.5], ["O", "2i", 0.0729, 0.6614, 0.1104], ["O", "2i", 0.0789, 0.6765, 0.5447], ["O", "2i", 0.0963, 0.9482, 0.7641], ["O", "2i", 0.2937, 0.0687, 0.0204], ["O", "2i", 0.2948, 0.0742, 0.4467], ["O", "2i", 0.4441, 0.3463, 0.6661], ["O", "2i", 0.4632, 0.36, 0.1592]], "relaxed_in": "r²SCAN", "starting_structure": "a guess, made by putting other elements into another crystal's structure, and relaxing or resizing it with learned potentials"}, "ground_state": {"method": "r²SCAN", "program": "dft", "energy_above_hull_meV_per_atom": 27, "magnetic_order": "none"}, "run_times": {"this_property": ["r²SCAN relaxation in a fixed cell for the elastic constants, 13 runs (22 atoms, 72 k-points): from 14 s (1 step) to 49 s (5 steps) on 16 vCPUs (AMD EPYC), summing to 6.4 min."]}}